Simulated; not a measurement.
{"film": "amorphous In–Si–Zn oxide (In:Si:Zn = 3:1:2)", "defect": "an oxygen vacancy", "series": "Oxygen vacancies in amorphous In–Si–Zn oxide (In:Si:Zn = 3:1:2), from site to site", "method": "Plane-wave PAW DFT in our DFT code, at the one k-point (¼, ¼, ¼) and at the film's own fixed lattice. r²SCAN found the structures, with the middle of a smooth cutoff at 330 eV in the searches and then at 540 eV. HSE06, DD-PBE0 and HISS are single points at those structures, at 510 eV. DD-PBE0 has 1/ε∞ = 0.282 of exact exchange, by the film's calculated ε∞, and HISS is a double range-separated hybrid. An even number of electrons was relaxed without spin, and then tested for a lower magnetic state in r²SCAN, but in the hybrids only at saddles with a narrow gap. \"HSE06, relaxed\" is no single point, but has each structure converged again in HSE06. At each charge DFT relaxed starting structures about the site, and for a full shell that stayed there a learned potential proposed more. The lowest form at the site was taken, which needn't be the lowest in the cell. Where hops were searched, it then settled, step by step, into any lower minimum that it reaches with its electrons kept, either over less than 0.2 eV or, if that minimum is no hop away, by a way no higher than its lowest hop. Values are for the settled form unless they say otherwise. A vacancy lies at that O site of the perfect film which is left over when all O are matched to those by the least movement, so it can move while trapped electrons stay on some of the same metals. An ionised one often settles at another site, and its main level then includes that move. Annealing, which wasn't done, would let an ionised one find lower sites and the glass close up further about it, and so raise its levels. Where no other start held two electrons, some moved metals or an O by 1 to 3 Å to make room for them, and how fast such a form arises is unknown. A hop moves an O or H by over 1.5 Å to another site, or changes what an H is bonded to. It keeps any trapped electrons at every minimum and saddle on its way, and in r²SCAN has a barrier back of at least 0.15 eV. Its barrier is r²SCAN's highest saddle over the start, with no zero-point energy or correction for images. Where it has several, those within 0.1 eV of that one were tested too, and some lower ones, as where its prefactor is large. Its rate adds the waiting time over any of them that lengthens the wait by a quarter or more in some method. An untested one may still be the slowest. A rate is along that one way, and counts no time in any minimum but the start. A hop's end may fall further. A single hop may be undone, so these aren't the activation energies of diffusion. Climbing-image nudged elastic bands (NEBs) ran towards the likeliest neighbouring minima. A saddle was sought at each hump, and any that converged was relaxed down both sides, until saddles, or NEBs with no hump, joined the two ends, or a few rounds had run. The lowest hops found are given, with each sort of end in turn. Rates are from harmonic transition-state theory with quantum modes and no thermal expansion, times Skodje and Truhlar's tunnelling factor for a parabolic barrier. A prefactor is one saddle's rate divided by exp(−barrier/kT), so it includes the zero-point energy, which the barrier leaves out. Every method's rate has r²SCAN's prefactor, in which any other mode within 15 cm⁻¹ of zero counts as 15. The modes are the whole cell's, at the lower cutoff. Structures and charges are r²SCAN's. A metal counts as bonded to O and to H within 2.65 and 2.45 Å for In, 2.15 and 1.95 Å for Si and 2.5 and 2.25 Å for Zn. A bond to O is broken or made if it passes that by 0.15 Å on both sides. Coordinates are in Å from the O, the vacant site, the H or the middle of two H.", "film's_making": "The film is modelled by 6 cubic and periodic cells of 145 atoms, with no surface and no hydrogen of their own. They're fully oxidised (In at +3, Si at +4, Zn at +2), so no cation dopes them, and they have no carriers. A learned potential cooled each from a melt, at 30 K/ps from 1,900 to 700 K, at no pressure. Its cations began mixed at random, and cells so small can't show whether they would separate. r²SCAN relaxed the cells to zero pressure, though a cube keeps a shear stress, mostly of 1 to 2 GPa, and aged them: it put a vacancy (neutral, and +2) or a proton at each O, or a hydride beside each metal atom, relaxed, undid that and relaxed again, and kept forms that were over 0.04 eV lower with no O–O or metal–metal bond. A wider search can still find lower ones. A sputtered or ALD film isn't made so, and its structure may differ.", "known_errors": "A random sample of defects was repeated, across some tens of amorphous oxides of In or Sn with various other cations. At the same structures, 55 r²SCAN barriers differed in VASP by 0.04 eV (root mean square; 5% of their mean). Against the RPA at the same structures, 227 barriers differed by 14% of their mean in r²SCAN, 8% in HSE06, 7% in DD-PBE0 and 18% in HISS (root mean squares). On average r²SCAN's were 7% lower, and HISS's 7% higher. The following tests are of the same methods in amorphous In–Ga–Zn oxides, and not in this film. At 34 sites r²SCAN's search was repeated with twice the effort and another seed. Of their 50 lowest barriers, 37 stayed within 0.05 eV. The rest moved by a median of 24%, and three several-fold, mostly as the defect began in another form. At the full cutoff and with opposite finite differences, 12 hops' r²SCAN prefactors moved by 0.08 of a decade (root mean square; 20%), but the harmonic approximation itself wasn't tested. Converged again in cells eight times as large, in r²SCAN at the lower cutoff, 61 barriers moved by 0.10 eV (root mean square; 12% of their mean), and most where the defect rearranges the film widely. Nine more had saddles whose filled level lay over r²SCAN's conduction edge or within 0.3 eV of it, and at least four of those ionised. Even with their electrons kept at the defect, the nine fell by 25% on average (17% in HSE06 at those structures), and two by over 75%. ", "lab_check": "Nothing that this method gives for defects in this film has been checked against measurements. Against six measured amorphous oxides with Sn or Mg, HSE06's gaps were on average 31% too narrow, and HISS's and DD-PBE0's 12 and 15% off (root mean squares). What follows is of the same method in oxides of In, Ga and Zn alone. We found no measured barrier or rate that is known to be this defect's, so these values are unchecked. Models of films' anneals and transistors' drift that were built on like calculations have missed their tests against measurements.", "cell": {"atoms": "In30 Si10 Zn20 O85", "side_Å": 12.23, "film's_density_g/cm³": 5.81}, "site": "cell 5, site 144 (In4), an O that was chosen at random, apart from its cell's others", "charges": [{"charge": "+2", "start": {"vacant_O_site_in_the_perfect_film": {"its_metals_(and_how_many_O_each_has)": "In at 2.17 Å (6 O), In at 2.21 Å (5 O), In at 2.25 Å (5 O), In at 2.38 Å (6 O)", "Bader_charge_e": -1.3, "electron's_potential_energy_over_the_mean_at_O_eV": 0.17}}, "search": "12 relaxations at neighbouring places, 33 NEBs and 19 saddles", "hops": [{"hop": "the vacancy moves", "saddles_on_the_way": 1, "at_the_highest": "a rearrangement on the way", "film's_change": {"furthest_move": "O by 1.82 Å", "move_over_0.5_Å": "4 O and 1 In", "bonds_broken": "1 In–O", "bonds_made": "4 In–O, 1 Si–O and 1 Zn–O"}, "saddle": {"its_unstable_mode_moves_most": "O", "moving_O's_metals": "In at 2.05 Å (6 O), In at 2.06 Å (5 O), In at 2.26 Å (6 O)", "atoms_within_3.5_Å_of_the_moving_O_xyz": "O 0.00 0.00 0.00; In -1.21 -0.21 1.64; In 0.17 0.96 -1.81; In 1.90 0.43 1.15; O 1.98 -1.66 0.31; O 1.73 2.06 -0.60; O 0.41 1.08 2.54; In 0.28 -2.87 0.77; O -2.02 0.87 -2.02; O -2.98 -0.84 0.47; O -0.20 -1.85 2.61; O -2.45 1.61 1.41; O 1.17 -0.23 -3.17; Zn -3.25 1.00 -0.34", "imaginary_wavenumber_cm⁻¹": 38}, "end": {"metals_about_the_emptied_site": "In3Zn"}, "end_over_the_start_eV": {"r²SCAN": 0.05, "HSE06": 0.19, "DD-PBE0": 0.23, "HISS": 0.44, "HSE06, relaxed": 0.18}, "barrier_eV": {"r²SCAN": 0.25, "HSE06": 0.26, "DD-PBE0": 0.29, "HISS": 0.39}, "barrier's_range_across_methods": {"eV": 0.15, "percent_of_their_mean": 49}, "zero-point_change_eV": -0.03, "rates": {"100 °C": {"prefactor_THz": 1.8, "log10_of_the_rate_per_second": {"r²SCAN": 8.9, "HSE06": 8.7, "DD-PBE0": 8.4, "HISS": 7.0}, "range_in_decades": 2.0}, "250 °C": {"prefactor_THz": 1.5, "log10_of_the_rate_per_second": {"r²SCAN": 9.8, "HSE06": 9.7, "DD-PBE0": 9.4, "HISS": 8.4}, "range_in_decades": 1.4}, "400 °C": {"prefactor_THz": 1.4, "log10_of_the_rate_per_second": {"r²SCAN": 10.3, "HSE06": 10.2, "DD-PBE0": 10.0, "HISS": 9.2}, "range_in_decades": 1.1}}, "notes": ["At the saddle, a run in relaxed HSE06 failed.", "In HISS there is little or no barrier back, so the end wouldn't last."]}, {"hop": "the vacancy moves", "saddles_on_the_way": 4, "film's_change": {"furthest_move": "In by 1.69 Å", "move_over_0.5_Å": "8 In, 22 O, 7 Zn and 2 Si", "bonds_broken": "11 In–O and 6 Zn–O", "bonds_made": "11 In–O and 4 Zn–O"}, "saddle": {"its_unstable_mode_moves_most": "O", "moving_O's_metals": "In at 2.07 Å (5 O), In at 2.19 Å (5 O), In at 2.53 Å (6 O)", "atoms_within_3.5_Å_of_the_moving_O_xyz": "O 0.00 0.00 0.00; In -0.44 2.00 -0.27; In -1.00 -0.91 -1.72; In 1.39 -1.06 1.84; O 0.88 -2.67 0.55; O -1.31 1.16 -2.28; O -0.66 -1.21 2.53; O -0.73 2.04 1.99; In -1.35 -2.52 0.98; Zn 2.88 0.59 -0.82; In -1.84 0.45 2.57; Zn 2.01 -2.29 -1.12; O 0.56 -1.93 -2.56; O -1.51 -2.95 -1.01", "imaginary_wavenumber_cm⁻¹": 72}, "end": {"metals_about_the_emptied_site": "In2Zn"}, "end_over_the_start_eV": {"r²SCAN": 0.14, "HSE06": 0.09, "DD-PBE0": 0.06, "HISS": -0.13, "HSE06, relaxed": 0.08}, "barrier_eV": {"r²SCAN": 0.79, "HSE06": 0.79, "DD-PBE0": 0.78, "HISS": 0.71, "HSE06, relaxed": 0.78}, "barrier's_range_across_methods": {"eV": 0.09, "percent_of_their_mean": 11}, "zero-point_change_eV": 0.04, "rates": {"100 °C": {"prefactor_THz": 0.45, "log10_of_the_rate_per_second": {"r²SCAN": 1.0, "HSE06": 0.9, "DD-PBE0": 1.1, "HISS": 2.1, "HSE06, relaxed": 1.1}, "range_in_decades": 1.2}, "250 °C": {"prefactor_THz": 0.59, "log10_of_the_rate_per_second": {"r²SCAN": 4.2, "HSE06": 4.1, "DD-PBE0": 4.2, "HISS": 4.9, "HSE06, relaxed": 4.2}, "range_in_decades": 0.8}, "400 °C": {"prefactor_THz": 0.67, "log10_of_the_rate_per_second": {"r²SCAN": 5.9, "HSE06": 5.9, "DD-PBE0": 6.0, "HISS": 6.5, "HSE06, relaxed": 6.0}, "range_in_decades": 0.6}}}, {"hop": "the vacancy moves", "saddles_on_the_way": 4, "film's_change": {"furthest_move": "O by 2.18 Å", "move_over_0.5_Å": "22 O, 7 In, 6 Zn and 1 Si", "bonds_broken": "9 In–O and 4 Zn–O", "bonds_made": "11 In–O, 2 Si–O and 5 Zn–O"}, "saddle": {"its_unstable_mode_moves_most": "O", "moving_O's_metals": "Zn at 2.10 Å (5 O), In at 2.15 Å (6 O), In at 2.22 Å (5 O)", "atoms_within_3.5_Å_of_the_moving_O_xyz": "O 0.00 0.00 0.00; Zn -1.54 0.11 1.42; In -0.26 1.94 -0.89; In 2.14 -0.33 -0.46; O 1.87 1.71 -1.11; O 1.50 -2.38 0.13; O -1.27 0.83 -2.42; O -1.66 2.29 0.80; In -1.45 -1.21 -2.28; O -3.08 0.16 0.10; O -0.69 -2.16 2.14; In 1.50 -2.04 2.21", "imaginary_wavenumber_cm⁻¹": 84}, "end": {"metals_about_the_emptied_site": "In3Zn"}, "end_over_the_start_eV": {"r²SCAN": -0.26, "HSE06": -0.22, "DD-PBE0": -0.18, "HISS": -0.03, "HSE06, relaxed": -0.28}, "barrier_eV": {"r²SCAN": 0.82, "HSE06": 0.92, "DD-PBE0": 0.96, "HISS": 1.12, "HSE06, relaxed": 0.91}, "barrier's_range_across_methods": {"eV": 0.3, "percent_of_their_mean": 32}, "zero-point_change_eV": -0.06, "rates": {"100 °C": {"prefactor_THz": 23.0, "log10_of_the_rate_per_second": {"r²SCAN": 2.2, "HSE06": 1.0, "DD-PBE0": 0.4, "HISS": -1.8, "HSE06, relaxed": 1.1}, "range_in_decades": 4.0}, "250 °C": {"prefactor_THz": 17.0, "log10_of_the_rate_per_second": {"r²SCAN": 5.3, "HSE06": 4.4, "DD-PBE0": 4.0, "HISS": 2.4, "HSE06, relaxed": 4.5}, "range_in_decades": 2.9}, "400 °C": {"prefactor_THz": 15.0, "log10_of_the_rate_per_second": {"r²SCAN": 7.0, "HSE06": 6.3, "DD-PBE0": 6.0, "HISS": 4.8, "HSE06, relaxed": 6.3}, "range_in_decades": 2.2}}}]}, {"charge": "0", "start": {"vacant_O_site_in_the_perfect_film": {"its_metals_(and_how_many_O_each_has)": "In at 2.17 Å (6 O), In at 2.21 Å (5 O), In at 2.25 Å (5 O), In at 2.38 Å (6 O)", "Bader_charge_e": -1.3, "electron's_potential_energy_over_the_mean_at_O_eV": 0.17}, "trapped_electrons": {"of_the_highest_filled_level": "In with 3 O has 20% (and gains 0.80 e), In with 4 O has 8% (and gains 0.25 e)", "closest_of_those_metals": "In–In at 2.85 Å, against 3.13 in the perfect film"}}, "search": "13 relaxations at neighbouring places, 17 NEBs and 17 saddles", "ionising": "It can give electrons to the conduction band. In r²SCAN the lowest such way found has its top 0.31 eV over the start. That is only an upper bound, and has no rate, since the band lies well over its true edge at this k-point. That way is lower than any hop that was found at this charge, so in r²SCAN it would probably ionise first.", "hops": [{"hop": "the vacancy moves", "saddles_on_the_way": 2, "film's_change": {"furthest_move": "O by 2.21 Å", "move_over_0.5_Å": "5 O, 2 In and 2 Zn", "bonds_broken": "4 In–O and 3 Zn–O", "bonds_made": "5 In–O and 2 Zn–O"}, "saddle": {"its_unstable_mode_moves_most": "O", "moving_O's_metals": "In at 2.04 Å (5 O), In at 2.16 Å (5 O), In at 2.51 Å (5 O), In at 2.59 Å (5 O)", "atoms_within_3.5_Å_of_the_moving_O_xyz": "O 0.00 0.00 0.00; In -0.12 2.00 -0.36; In -0.71 -0.93 -1.81; In -1.12 0.08 2.24; In -0.78 -2.32 0.84; O -0.30 2.00 1.95; O -0.99 1.12 -2.46; O 1.46 -2.46 0.62; In 2.16 -1.17 2.16; O 0.96 -1.82 -2.63; O -1.02 -3.03 -1.12; O -2.89 -0.81 -1.63; Zn 2.38 -2.18 -1.16; O 0.46 -0.84 3.32", "imaginary_wavenumber_cm⁻¹": 68}, "end": {"trapped_electrons": {"of_the_highest_filled_level": "Zn with 2 O has 19% (and gains 0.47 e), In with 5 O has 19% (and gains 0.63 e)", "closest_of_those_metals": "Zn–In at 2.70 Å, against 3.37 in the perfect film"}, "metals_about_the_emptied_site": "In2Zn"}, "end_over_the_start_eV": {"r²SCAN": -0.03, "HSE06": -0.09, "DD-PBE0": -0.11, "HISS": -0.19}, "barrier_eV": {"r²SCAN": 0.76, "HSE06": 0.77, "DD-PBE0": 0.82, "HISS": 0.88, "HSE06, relaxed": 0.81}, "barrier's_range_across_methods": {"eV": 0.12, "percent_of_their_mean": 14}, "zero-point_change_eV": 0.02, "rates": {"100 °C": {"prefactor_THz": 6.2, "log10_of_the_rate_per_second": {"HSE06": 2.4, "DD-PBE0": 1.8, "HISS": 0.9}, "range_in_decades": 1.4}, "250 °C": {"prefactor_THz": 7.5, "log10_of_the_rate_per_second": {"HSE06": 5.4, "DD-PBE0": 5.0, "HISS": 4.4}, "range_in_decades": 1.0}, "400 °C": {"prefactor_THz": 8.2, "log10_of_the_rate_per_second": {"HSE06": 7.1, "DD-PBE0": 6.8, "HISS": 6.3}, "range_in_decades": 0.8}}, "notes": ["At the saddle, in r²SCAN and relaxed HSE06, the highest filled level lies over the conduction edge or within 0.3 eV of it, so in a larger cell the band may take its electrons.", "At the end, relaxing in HSE06 led to another structure, with a move of 0.6 Å, so that has no value."]}], "notes": ["The search went on past any minimum in which its electrons stayed on the same two metals, or in the same lone pair of a Sn, Sb or Ge, and counted that as its own site."]}], "note_on_the_runs": "A run of rough relaxations has up to four, with the time of all and the steps of the longest.", "run_times": ["rough r²SCAN relaxations of a search, in our DFT code, 7 runs (144 atoms): 243 to 2,570 s each on 4 vCPUs (AMD EPYC, AMD EPYC 9755, Intel Xeon).", "rough r²SCAN bands, with their saddles and descents, in our DFT code, 50 runs (144 atoms): 190 to 3,865 s each on 4 vCPUs (AMD EPYC, AMD EPYC 9755, Intel Xeon).", "r²SCAN saddle search and single point, in our DFT code, 5 runs (144 atoms): 213 to 229 s each on 8 vCPUs (AMD EPYC).", "single points in HSE06, DD-PBE0, HISS, with the search for lower states, in our DFT code, 8 runs (144 atoms): 34 to 84 s each on one H100.", "r²SCAN relaxation and single point, in our DFT code, 4 runs (144 atoms): 155 to 378 s each on 8 vCPUs (AMD EPYC, Intel Xeon).", "HSE06 relaxation and single point, in our DFT code, 4 runs (144 atoms): 23 to 39 s each on one H100.", "the whole cell's rough r²SCAN force constants, by finite differences, in our DFT code, 6 runs (144 atoms): 120 to 169 s each on one H100.", "HSE06 saddle search and single point, in our DFT code, 3 runs (144 atoms): 26 to 34 s each on one H100."]}